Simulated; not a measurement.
{"property": "energy of a planar fault", "host": "NbC", "host_structure": "rock-salt", "fault": "coherent twin boundary through the anions on (1 1 1)", "series": ["The coherent twin boundary through the anions on (1 1 1) in rock-salt crystals", "Planar faults in rock-salt NbC"], "definition": "The energy is the excess over the perfect crystal, for each unit of the fault's area. The crystal is mirrored across the boundary.", "method": "r²SCAN, with plane waves and PAW, in a periodic cell of 28 atoms with no vacuum, and two boundaries in its 37 Å. The learned potential PET-MAD relaxed 4 shaken starts, and 4 in cells doubled in the plane. r²SCAN relaxed the ideal structure, the potential's lowest and a shake of the best, with the atoms and the cell's third vector free. No atom was added or removed. The plane waves faded out smoothly about a cutoff of 390 eV, with Gaussian smearing of 0.2 eV, and energies are taken to zero width. It was relaxed on 13×13×1 k-points, and its energy is on 26×26×3. The DFT code's search for lower electronic states ran on each final structure, and included magnetic ones. PBEsol, RPBE and LDA repeated it as single points on r²SCAN's structures, at 390, 390 and 390 eV. The structures were scaled by 0.993 for PBEsol, 1.005 for RPBE and 0.988 for LDA, which brings the pure host to that functional's own volume. There is no spin–orbit coupling, and no vibration or temperature. Neighbours are listed out to 2.73 Å, or to 1.22 times the nearest one's distance if that is more.", "known_errors": "Boundaries of this sort haven't been checked against measurements. Cells half as long again moved 14 faults' energies by 1.2 mJ/m² (0.5%) on average, and at most by 9 (2.5%). A search with about three times the starts changed none of 19 boundaries drawn at random. A metal's expansion is an estimate, corrected by the finer mesh's stress and a guessed stiffness, and can differ by 0.05 Å from its relaxed structure's.", "fault_energy_mJ_per_m2": {"r2SCAN": 648, "PBEsol": 710, "RPBE": 599, "LDA": 749}, "agreement": "The methods agree on the sign. They span 150, or 22% of their mean size.", "at_the_fault_r2SCAN": {"energy_for_each_cell_of_the_plane_meV": 351.9, "area_of_that_cell_ang2": 8.7, "on_the_coarser_mesh_mJ_per_m2": 696, "expansion_along_the_normal_ang": 0.16, "nearest_inequivalent_atoms": [{"element": "C", "height_ang": -5.26, "neighbours_ang": "3 Nb at 2.244, 3 Nb at 2.261", "bader_charge_e": -1.84}, {"element": "Nb", "height_ang": -3.93, "neighbours_ang": "3 C at 2.228, 3 C at 2.261", "bader_charge_e": 1.83}, {"element": "C", "height_ang": -2.66, "neighbours_ang": "3 Nb at 2.206, 3 Nb at 2.228", "bader_charge_e": -1.88}, {"element": "Nb", "height_ang": -1.43, "neighbours_ang": "3 C at 2.206, 3 C at 2.322", "bader_charge_e": 1.8}, {"element": "C", "height_ang": 0.0, "neighbours_ang": "6 Nb at 2.322", "bader_charge_e": -1.69}]}, "starts_on_the_coarser_mesh_r2SCAN": [{"start": "the ideal structure", "atoms": 28, "energy_mJ_per_m2": 696, "sideways_move_from_the_ideal_ang": 0.0, "ended": "as the one given"}, {"start": "the potential's lowest", "atoms": 28, "energy_mJ_per_m2": 696, "sideways_move_from_the_ideal_ang": 0.0}, {"start": "a shake of the best", "atoms": 28, "energy_mJ_per_m2": 696, "sideways_move_from_the_ideal_ang": 0.0}], "perfect_crystal_r2SCAN": {"space_group": "Fm-3m (225)", "unstrained_cell_to_which_the_indices_refer": {"a_ang": 4.482, "b_ang": 4.482, "c_ang": 4.482, "alpha": 90.0, "beta": 90.0, "gamma": 90.0}, "bulk_modulus_at_fixed_shape_and_sites_GPa": 311, "atoms": [{"element": "C", "neighbours_ang": "6 Nb at 2.241", "bader_charge_e": -1.85}, {"element": "Nb", "neighbours_ang": "6 C at 2.241", "bader_charge_e": 1.85}]}, "structure_r2SCAN": {"space_group": "P6_3/mmc (194)", "cell_ang": [[3.169, 0.0, 0.0], [1.585, 2.745, 0.0], [0.0, 0.0, 36.553]], "atoms_ang": ["Nb 1.585 0.915 -0.144", "C 3.169 1.830 1.155", "Nb 0.000 0.000 2.433", "C 1.585 0.915 3.732", "Nb 3.169 1.830 5.060", "C 0.000 0.000 6.332", "Nb 1.585 0.915 7.565", "C 3.169 1.830 8.994", "Nb 1.585 0.915 10.423", "C 0.000 0.000 11.656", "Nb 3.169 1.830 12.928", "C 1.585 0.915 14.256", "Nb 0.000 0.000 15.554", "C 3.169 1.830 16.833", "Nb 1.585 0.915 18.132", "C 0.000 0.000 19.431", "Nb 3.169 1.830 20.710", "C 1.585 0.915 22.008", "Nb 0.000 0.000 23.337", "C 3.169 1.830 24.609", "Nb 1.585 0.915 25.841", "C 0.000 0.000 27.271", "Nb 1.585 0.915 28.700", "C 3.169 1.830 29.932", "Nb 0.000 0.000 31.204", "C 1.585 0.915 32.533", "Nb 3.169 1.830 33.831", "C 0.000 0.000 35.110"]}, "run_times": ["r²SCAN relaxation of the perfect crystal, in the DFT code (2 atoms): 14 s on 8 vCPUs (AMD EPYC).", "a search of a boundary's structures on the learned potential PET-MAD (28 atoms): 43 s on 16 vCPUs (Intel Xeon).", "r²SCAN relaxation of a fault, with single points of it and of the perfect crystal, in the DFT code (28 atoms): 641 s on 16 vCPUs (AMD EPYC).", "PBEsol search for the perfect crystal's volume, in the DFT code (2 atoms): 15 s on 8 vCPUs (AMD EPYC 9755).", "PBEsol single points on r²SCAN's structures, in the DFT code (28 atoms): 262 s on 16 vCPUs (Intel Xeon).", "RPBE search for the perfect crystal's volume, in the DFT code (2 atoms): 9 s on 8 vCPUs (AMD EPYC 9755).", "RPBE single points on r²SCAN's structures, in the DFT code (28 atoms): 189 s on 16 vCPUs (AMD EPYC).", "LDA search for the perfect crystal's volume, in the DFT code (2 atoms): 8 s on 8 vCPUs (AMD EPYC 9755).", "LDA single points on r²SCAN's structures, in the DFT code (28 atoms): 240 s on 16 vCPUs (AMD EPYC 9755)."]}